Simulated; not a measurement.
{"capacitor": "A film of wurtzite Al₀.₆₇Sc₀.₃₃N (0001), 8 cation planes thick, at the polar bulk's lattice, between C-ended TaC(111) electrodes", "model": "It's a periodic stack at 0 K, which starts as one domain with abrupt, coherent interfaces, though the search may move their outermost anions. One slab of the electrode joins the film's top to the next image's bottom, which shorts the capacitor. The cell's area is 27.6 Å², each plane has 3 of the film's cations, and the electrodes are strained onto it. The alloy is one ordered arrangement, with the same composition in every layer, and its rarer cations in zigzag chains of neighbours across the film, so its gap can differ from a random alloy's. Unless a change is named, the film starts stoichiometric, in whole bilayers. Polarisation is counted from the flat, layered form's, so it points to the metal-polar face.", "method": "Plane-wave PAW DFT in VASP 6.6.1 at 520 eV, with 6 irreducible k-points, Gaussian smearing of 0.15 eV and no spin. For each face the learned potential PET-MAD proposed structures, from a basin-hopping search of the registry and the outermost atoms' places, at one orientation of the electrode. The whole stack's atoms and its third cell vector were then relaxed in r²SCAN+rVV10, with PET-MAD proposing the steps. Every other method is a single point on that structure. A barrier is the distance from the Fermi level to the film's band edge, extrapolated to its outermost cations along the straight line of the electrostatic potential at its middle's atoms, whose slope is the field. In a polar (001) fluorite that line is fitted with a tail from each face, which falls to 31% a plane, so its field is the one that the middle would have without the faces' distortions. r²SCAN+rVV10's edges are those of a crystal that repeats the film's middle, on a Γ-centred mesh and without spin–orbit coupling. Each other method's edges are those, moved by its difference from r²SCAN+rVV10 in the bulk. r²SCAN+rVV10, PBEsol, LDA and RPBE, whose gaps are too small, are each self-consistent in the whole stack, as is TASK, whose gap is wider. The values with HSE06's edges keep r²SCAN+rVV10's potential and Fermi level in the stack. Here HSE06 is also self-consistent in the whole stack, electrode included, on a coarser mesh of 2 irreducible k-points. Its difference from r²SCAN+rVV10 on that mesh is added to r²SCAN+rVV10's values on the usual one. A hybrid isn't reliable in metals, so neither HSE06 value is a reference for the other. As a second code, Quantum ESPRESSO 7.5 repeats PBEsol on the same structure and k-points, with PseudoDojo's norm-conserving pseudopotentials at 84 Ry.", "known_errors": "These ideal interfaces miss our marks against measured ones, which are rough, oxidised and full of defects. Our 52 barriers with HSE06's edges are a mean of 0.6 eV (28%) off, counting three that we couldn't calculate as wholly wrong, and their changes between electrodes 0.47 eV (94%), with 71% of signs right. In GaN the Fermi level always came out too near the valence band, by up to 1.2 eV. In our own tests, HSE06 in the whole stack differed from its edges alone by a mean of 0.15 eV, and by up to 0.7 (25%). An electrode twice as thick moved two stacks' barriers by up to 0.07 eV (3%), and Quantum ESPRESSO matched VASP's PBEsol barriers to a mean of 0.01 eV (under 1%). Faces of nearly the same energy can have very different barriers, and the search can miss a lower one. Between HfO₂, Hf₀.₅Zr₀.₅O₂ and ZrO₂ on one electrode, beyond the usual shift between those films, 30% of the barriers differed by over 0.25 eV (14% of their mean), and the worst by 2.5 eV, which can reverse the change on switching. So such a difference may come from the face that was found, and not from the film or electrode.", "numerical_checks": "The relaxation took 4 DFT points, and left a largest force of 0.022 eV/Å. A single point with spin ended with no moment over 0.05 µB. A finer k-mesh moves PBEsol's barriers by up to 0.022 eV (0.8% of its gap), and the voltage across the film from 0.374 to 0.389 V (by 4%).", "the_film's_bulk": {"lattice": "stress-free", "atoms_in_its_cell": 12, "that_cell's_r²SCAN+rVV10_edges_A": [5.636, 5.657, 4.96], "angles_deg": [90.0, 90.0, 119.9], "gaps_eV": {"r²SCAN+rVV10": 3.28, "PBEsol": 2.8, "LDA": 2.75, "RPBE": 2.94, "TASK": 3.93, "HSE06": 4.2}, "the_polar_phase's_r²SCAN+rVV10_polarisation_across_the_film_uC_per_cm2": 106.3, "its_PBEsol_optical_permittivity": 5.7}, "the_electrodes": {"crystal": "rock-salt TaC", "face": "C-ended TaC(111)", "r²SCAN+rVV10_bulk_a_b_c_A": [4.454, 4.454, 4.454], "principal_strains_to_fit_the_film_percent": [3.8, 3.3], "atomic_planes": 7, "atoms_in_its_first_plane": {"C": 3}}, "outcome_polarised_upwards": "It stays polar, with 102% of the bulk's polarisation across its middle.", "barriers_at_the_bottom_and_top_eV": {"HSE06's edges on r²SCAN+rVV10's line-up": {"for_electrons": [2.12, 2.54], "for_holes": [2.16, 1.74]}, "r²SCAN+rVV10": {"for_electrons": [1.79, 2.21], "for_holes": [1.59, 1.17]}, "PBEsol": {"for_electrons": [1.45, 1.83], "for_holes": [1.43, 1.06]}, "LDA": {"for_electrons": [1.42, 1.77], "for_holes": [1.41, 1.07]}, "RPBE": {"for_electrons": [1.58, 1.96], "for_holes": [1.45, 1.07]}, "TASK": {"for_electrons": [2.25, 2.72], "for_holes": [1.77, 1.3]}, "HSE06 in the whole stack": {"for_electrons": [2.37, 2.78], "for_holes": [1.92, 1.51]}, "PBEsol in Quantum ESPRESSO": {"for_electrons": [1.47, 1.85], "for_holes": [1.42, 1.04]}}, "upward_field_in_the_film_MV_per_cm": {"r²SCAN+rVV10": 2.4, "PBEsol": 2.1, "LDA": 2.0, "RPBE": 2.1, "TASK": 2.7, "HSE06 in the whole stack": 2.3, "PBEsol in Quantum ESPRESSO": 2.2}, "barriers_on_the_coarser_mesh_eV": {"r²SCAN+rVV10": {"for_electrons": [1.9, 2.24], "for_holes": [1.48, 1.14]}, "HSE06": {"for_electrons": [2.48, 2.81], "for_holes": [1.81, 1.48]}}, "run_times": ["search for an interface's structure with the learned potential PET-MAD, 2 runs (45 atoms): 162 to 230 s each on 32 vCPUs (AMD EPYC, Intel Xeon).", "first relaxation of a capacitor with the learned potential PET-MAD (69 atoms): 15 s on 8 vCPUs (Intel Xeon).", "PBEsol single points of a capacitor, and of a crystal that repeats its film's middle, in Quantum ESPRESSO (69 atoms): 570 s on 32 vCPUs (AMD EPYC)."]}